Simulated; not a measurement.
{"series": "Competing phases: perovskite SrTiO₃ with 1 M for Sr in 8 formula units, stress-free", "what_changes": "M", "about": "These values are gathered from the members' own records, and the series may have further members that aren't given here. A pair of members is compared in the methods that have both. The methods disagree on it if two put it in opposite orders, each by more than any stated margin, and it's otherwise too close to tell if one is within that margin. Signs are counted likewise. A percentage is null where the mean size is within the margin. Agreement between methods doesn't show that they're right.", "quantities": [{"quantity": "its energy over the compounds into which it could split, in meV per formula unit", "methods_and_checks": ["DFT in VASP at 0 K, in small ordered cells, from structures that the learned potential PET-MAD proposed. Each functional has its own relaxations, but for HSE06, which is on the r²SCAN+rVV10 structures. For such cells it has no check against measurements. A doped cell is one arrangement in one shape of cell, either of which can decide the sign of a change."], "members": [{"member": "Ba", "r²SCAN+rVV10": 11.6, "PBEsol": 11.4, "LDA": 13.9, "HSE06": 10.4}, {"member": "Ca", "r²SCAN+rVV10": 33.5, "PBEsol": 28.8, "LDA": 32.2, "HSE06": 32.3}, {"member": "Pb", "r²SCAN+rVV10": 9.4, "PBEsol": 7.2, "LDA": 7.1, "HSE06": 17.8}], "agreement": {"margin": 1.5, "all methods": {"on_each_member's_sign": {"agree": 3, "disagree": 0}, "on_each_pair's_order": {"agree": 2, "disagree": 1}}, "PBEsol against r²SCAN+rVV10": {"on_each_member's_sign": {"agree": 3, "disagree": 0}, "on_each_pair's_order": {"agree": 3, "disagree": 0}, "mean_difference": -2.37, "mean_absolute_difference_as_percent_of_the_mean_size": 13.0, "mean_absolute_difference_in_changes_between_members_as_percent_of_their_mean_size": 18.7}, "LDA against r²SCAN+rVV10": {"on_each_member's_sign": {"agree": 3, "disagree": 0}, "on_each_pair's_order": {"agree": 3, "disagree": 0}, "mean_difference": -0.433, "mean_absolute_difference_as_percent_of_the_mean_size": 10.8, "mean_absolute_difference_in_changes_between_members_as_percent_of_their_mean_size": 19.1}, "HSE06 against r²SCAN+rVV10": {"on_each_member's_sign": {"agree": 3, "disagree": 0}, "on_each_pair's_order": {"agree": 2, "disagree": 1}, "mean_difference": 2.0, "mean_absolute_difference_as_percent_of_the_mean_size": 19.8, "mean_absolute_difference_in_changes_between_members_as_percent_of_their_mean_size": 39.8}}}]}